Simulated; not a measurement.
{"formula": "SrTiSi3O9", "space_group": "P-6c2", "property": "surface energy and band edges", "of": {"face": "(0 0 0 1)", "terminations": ["half a plane of O, with SrTi at 1.10 Å beneath it as cut", "half a plane of O, with Si3O3 at 1.35 Å beneath it as cut"]}, "method": {"name": "r²SCAN on a slab", "program": "dft"}, "notes": ["The cut leaves half of one plane on each side, and a face that ends in a whole plane can have very different values.", "The cut breaks 4.1 Si–O (1.61 Å), 4.1 Sr–O (2.65 Å) and 4.1 Ti–O (1.95 Å) bonds per nm², besides 8.2 Sr–O (3.41 Å) contacts, for the two new faces together.", "The slab's two sides differ, so its energy and stress are their means, and any pair of numbers is in the order of the terminations.", "The slab is bare and stoichiometric. A learned potential (PET-OMat) chose its cut.", "The remaining notes are on the crystal's structure and ground state.", "In a wide-gap oxide of Ti, V, Nb, Ta, Mo or W, the gap in r²SCAN is typically 0 to 15% below the measured edge of absorption, by our tests."], "caution": "Some of these results are doubtful; see the notes after them.", "values": {"mean_surface_energy_J_per_m2": null, "ionisation_energy_eV": null, "electron_affinity_eV": null}, "structure": {"cell": {"a": 6.515, "c": 9.82}, "sites": [["Sr", "2a", 0, 0, 0], ["Ti", "2c", "1/3", "2/3", 0], ["Si", "6k", 0.4383, 0.0429, 0.25], ["O", "6k", 0.4104, 0.2791, 0.25], ["O", "12l", 0.0978, 0.4086, 0.1124]], "relaxed_in": "r²SCAN", "starting_structure": "a guess, made by putting other elements into a known structure and scaling its cell", "slab": {"atoms": 168, "thickness_A": 29.5, "surface_cell": {"a": 6.52, "b": 11.29, "gamma": 90.0}}}, "ground_state": {"method": "r²SCAN", "program": "dft", "energy_above_hull_meV_per_atom": 8, "magnetic_order": "none"}, "notes_on_the_results": {"notes": ["As cut, the slab has an electric field inside, from a polar cut or from charge that passes between its sides, and it wasn't relaxed. Another termination of this face needn't have one. Such a field tilts a slab's levels, and makes its energy depend on its thickness. So its figures are unreliable, and none is given as a value."], "on_the_method": {"known_error": "None applies, since it gives no value."}}, "run_times": {"this_property": ["The learned potential PET-OMat, first guess at the structure, which DFT may not use (28 atoms): 9 s on 4 vCPUs (AMD EPYC).", "The learned potential PET-OMat, screening and relaxations of candidate slabs, 6 runs: from 2.3 min (at most 128 atoms, 1 face) to 12 min (at most 128 atoms, 9 faces) on 16 vCPUs (Intel Xeon), summing to 31 min.", "r²SCAN single point, 23 runs: from 8 s (56 atoms, 24 k-points) to 11 min (140 atoms, 36 k-points, cell with vacuum) on 16 vCPUs, summing to 68 min.", "r²SCAN single point, 5 runs (28 atoms): from 41 s (48 k-points) to 91 s (56 k-points) on 4 vCPUs (Intel Xeon), summing to 5.0 min.", "r²SCAN relaxation in a fixed cell, 6 runs (cell with vacuum): from 79 s (84 atoms, 6 k-points, 16 steps) to 8.2 min (140 atoms, 8 k-points, 8 steps) on 16 vCPUs, summing to 18 min.", "r²SCAN single point with band energies, 3 runs (bands at 14 k-points, cell with vacuum): from 7.5 min (140 atoms, 10 k-points) to 11 min (168 atoms, 6 k-points) on 16 vCPUs (Intel Xeon), summing to 27 min.", "r²SCAN single point with band energies, 2 runs (28 atoms, bands at 1 k-point): 20 s (18 k-points) and 25 s (48 k-points) on 4 vCPUs (Intel Xeon).", "HSE06 single point with band energies (28 atoms, 18 k-points, bands at 1 k-point): 15 s on 16 vCPUs (AMD EPYC).", "HSE06 single point, 3 runs (cell with vacuum): from 2.7 min (84 atoms, 6 k-points) to 11 min (112 atoms, 6 k-points) on 16 vCPUs, summing to 21 min.", "Together these used 44 vCPU-hours.", "These runs were for 6 cuts of its faces together."]}}